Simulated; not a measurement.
{"series": "Selective deposition: Mo(CO)₆ [hexacarbonylmolybdenum] on a layer of Si(nPr)Cl₃ [trichloro(propyl)silane] on each surface", "what_changes": "the surface", "about": "These values are gathered from the members' own records, and the series may have further members that aren't given here. A pair of members is compared in the methods that have both. The methods disagree on it if two put it in opposite orders, each by more than any stated margin, and it's otherwise too close to tell if one is within that margin. Signs are counted likewise. A percentage is null where the mean size is within the margin. Agreement between methods doesn't show that they're right.", "quantities": [{"quantity": "the whole precursor's adsorption energy on the full layer, in eV", "methods_and_checks": ["Plane-wave PAW DFT on slabs in the DFT code. Learned potentials proposed the structures, r²SCAN+rVV10 converged them, and any other method is a single point on those. Energies have no zero-point terms. Each member has the fastest of its searched reactions, by transition-state theory at 250 °C and 10 Pa, so the sort can change along the series. A product can fall back until its by-product leaves, or until a further step uses it up, which is assumed to take a second. An H atom that splits off an arriving molecule on a metal is assumed not to return. The layer is one packing in a small periodic cell, on an ideal slab, and a missing molecule repeats in every cell. A real layer has a range of gaps, and boundaries and dirt, and can spread aside to make room. A co-reactant can also change it, as by hydrolysing a silane's remaining ligands. So these numbers don't say whether a real film grows. No barrier in a layer has been checked against a measurement. Forty cases on layers were searched again, from another seed and with twice the effort. In r²SCAN+rVV10, 76 bound states moved by 0.06 eV on average (5% of the binding), and three were lower by 0.2 to 0.9 eV. 126 reactions' tops moved by 0.15 eV (13% of their mean distance from the gas's level): 12 were lower by 0.2 to 1.3 eV, and 14 higher by 0.2 to 1.0. So the fastest rate at 250 °C moved over a hundredfold on 17 of 75 faces. Both searches share their potentials and their rules for sites, and can miss the same path. These are calculated steps on ideal slabs, and no forecast of whether or where a film grows, even where the methods agree. A rule that we built on such steps called 22 of 50 published cases of selective deposition rightly (44%), where always saying “no selectivity” gets 25."], "members": [{"member": "amorphous Al₂O₃ with 7.2 OH per nm²", "r²SCAN+rVV10": -0.72, "rev-vdW-DF2": -0.61, "optB88-vdW": -0.96, "HSE06-D3(BJ)": -0.78, "ωB97M-V": -0.8}, {"member": "amorphous Si₃N₄ with 4.3 NH₂ and 4.3 NH per nm²", "r²SCAN+rVV10": -0.6, "rev-vdW-DF2": -0.53, "optB88-vdW": -0.81, "HSE06-D3(BJ)": -0.66, "ωB97M-V": -0.68}, {"member": "bare Mo(110)", "r²SCAN+rVV10": -0.6, "rev-vdW-DF2": -0.47, "optB88-vdW": -0.72}, {"member": "bare TiN(100)", "r²SCAN+rVV10": -1.11, "rev-vdW-DF2": -0.83, "optB88-vdW": -1.14}, {"member": "bare W(110)", "r²SCAN+rVV10": -3.51, "rev-vdW-DF2": -2.93, "optB88-vdW": -2.66}], "agreement": {"margin": 0.1, "all methods": {"on_each_member's_sign": {"agree": 5, "disagree": 0}, "on_each_pair's_order": {"agree": 8, "disagree": 0, "too_close_to_tell": 2}}, "rev-vdW-DF2 against r²SCAN+rVV10": {"on_each_member's_sign": {"agree": 5, "disagree": 0}, "on_each_pair's_order": {"agree": 8, "disagree": 0, "too_close_to_tell": 2}, "mean_difference": 0.234, "mean_absolute_difference_as_percent_of_the_mean_size": 17.9, "mean_absolute_difference_in_changes_between_members_as_percent_of_their_mean_size": 18.8}, "optB88-vdW against r²SCAN+rVV10": {"on_each_member's_sign": {"agree": 5, "disagree": 0}, "on_each_pair's_order": {"agree": 9, "disagree": 0, "too_close_to_tell": 1}, "mean_difference": 0.05, "mean_absolute_difference_as_percent_of_the_mean_size": 22.2, "mean_absolute_difference_in_changes_between_members_as_percent_of_their_mean_size": 37.3}, "HSE06-D3(BJ) against r²SCAN+rVV10": {"on_each_member's_sign": {"agree": 2, "disagree": 0}, "on_each_pair's_order": {"agree": 1, "disagree": 0}, "mean_difference": -0.06, "mean_absolute_difference_as_percent_of_the_mean_size": 9.1, "mean_absolute_difference_in_changes_between_members_as_percent_of_their_mean_size": 0.0}, "ωB97M-V against r²SCAN+rVV10": {"on_each_member's_sign": {"agree": 2, "disagree": 0}, "on_each_pair's_order": {"agree": 1, "disagree": 0}, "mean_difference": -0.08, "mean_absolute_difference_as_percent_of_the_mean_size": 12.1, "mean_absolute_difference_in_changes_between_members_as_percent_of_their_mean_size": 0.0}}}, {"quantity": "the energy of the fastest reaction's top on the full layer, from the reactants, in eV", "methods_and_checks": ["Plane-wave PAW DFT on slabs in the DFT code. Learned potentials proposed the structures, r²SCAN+rVV10 converged them, and any other method is a single point on those. Energies have no zero-point terms. Each member has the fastest of its searched reactions, by transition-state theory at 250 °C and 10 Pa, so the sort can change along the series. A product can fall back until its by-product leaves, or until a further step uses it up, which is assumed to take a second. An H atom that splits off an arriving molecule on a metal is assumed not to return. The layer is one packing in a small periodic cell, on an ideal slab, and a missing molecule repeats in every cell. A real layer has a range of gaps, and boundaries and dirt, and can spread aside to make room. A co-reactant can also change it, as by hydrolysing a silane's remaining ligands. So these numbers don't say whether a real film grows. No barrier in a layer has been checked against a measurement. Forty cases on layers were searched again, from another seed and with twice the effort. In r²SCAN+rVV10, 76 bound states moved by 0.06 eV on average (5% of the binding), and three were lower by 0.2 to 0.9 eV. 126 reactions' tops moved by 0.15 eV (13% of their mean distance from the gas's level): 12 were lower by 0.2 to 1.3 eV, and 14 higher by 0.2 to 1.0. So the fastest rate at 250 °C moved over a hundredfold on 17 of 75 faces. Both searches share their potentials and their rules for sites, and can miss the same path. These are calculated steps on ideal slabs, and no forecast of whether or where a film grows, even where the methods agree. A rule that we built on such steps called 22 of 50 published cases of selective deposition rightly (44%), where always saying “no selectivity” gets 25."], "members": [{"member": "amorphous Al₂O₃ with 7.2 OH per nm²", "note": "Mo(CO)₆ → Mo(CO)₅* + CO. Somewhere on its path other bonds changed too, or an inhibitor was pushed up.", "r²SCAN+rVV10": 2.8, "rev-vdW-DF2": 2.92, "optB88-vdW": 2.48, "HSE06-D3(BJ)": 2.9, "ωB97M-V": 2.65}, {"member": "amorphous Si₃N₄ with 4.3 NH₂ and 4.3 NH per nm²", "note": "Mo(CO)₆ → Mo(CO)₅* + CO.", "r²SCAN+rVV10": 1.78, "rev-vdW-DF2": 2.0, "optB88-vdW": 1.63, "HSE06-D3(BJ)": 1.83, "ωB97M-V": 1.67}, {"member": "bare TiN(100)", "note": "No attack on the inhibitor was searched, since none of the usual sorts suits it and this precursor. The clean face's reaction Mo(CO)₆ → MoC₆O₆*, with new covalent bonds wasn't searched here. The products of scission of its Mo–CO bond didn't keep their bonds as DFT relaxed them."}, {"member": "bare W(110)", "note": "Mo(CO)₆ → Mo(CO)₅* + CO*. Somewhere on its path inhibitors have moved across the face, with no barrier calculated for that.", "r²SCAN+rVV10": -3.11, "rev-vdW-DF2": -2.56, "optB88-vdW": -2.36}], "agreement": {"margin": 0.1, "all methods": {"on_each_member's_sign": {"agree": 3, "disagree": 0}, "on_each_pair's_order": {"agree": 3, "disagree": 0}}, "rev-vdW-DF2 against r²SCAN+rVV10": {"on_each_member's_sign": {"agree": 3, "disagree": 0}, "on_each_pair's_order": {"agree": 3, "disagree": 0}, "mean_difference": 0.297, "mean_absolute_difference_as_percent_of_the_mean_size": 11.6, "mean_absolute_difference_in_changes_between_members_as_percent_of_their_mean_size": 7.3}, "optB88-vdW against r²SCAN+rVV10": {"on_each_member's_sign": {"agree": 3, "disagree": 0}, "on_each_pair's_order": {"agree": 3, "disagree": 0}, "mean_difference": 0.0933, "mean_absolute_difference_as_percent_of_the_mean_size": 15.9, "mean_absolute_difference_in_changes_between_members_as_percent_of_their_mean_size": 18.1}, "HSE06-D3(BJ) against r²SCAN+rVV10": {"on_each_member's_sign": {"agree": 2, "disagree": 0}, "on_each_pair's_order": {"agree": 1, "disagree": 0}, "mean_difference": 0.075, "mean_absolute_difference_as_percent_of_the_mean_size": 3.3, "mean_absolute_difference_in_changes_between_members_as_percent_of_their_mean_size": 4.9}, "ωB97M-V against r²SCAN+rVV10": {"on_each_member's_sign": {"agree": 2, "disagree": 0}, "on_each_pair's_order": {"agree": 1, "disagree": 0}, "mean_difference": -0.13, "mean_absolute_difference_as_percent_of_the_mean_size": 5.7, "mean_absolute_difference_in_changes_between_members_as_percent_of_their_mean_size": 3.9}}}, {"quantity": "the whole precursor's adsorption energy on the layer with one molecule missing, in eV", "methods_and_checks": ["Plane-wave PAW DFT on slabs in the DFT code. Learned potentials proposed the structures, r²SCAN+rVV10 converged them, and any other method is a single point on those. Energies have no zero-point terms. Each member has the fastest of its searched reactions, by transition-state theory at 250 °C and 10 Pa, so the sort can change along the series. A product can fall back until its by-product leaves, or until a further step uses it up, which is assumed to take a second. An H atom that splits off an arriving molecule on a metal is assumed not to return. The layer is one packing in a small periodic cell, on an ideal slab, and a missing molecule repeats in every cell. A real layer has a range of gaps, and boundaries and dirt, and can spread aside to make room. A co-reactant can also change it, as by hydrolysing a silane's remaining ligands. So these numbers don't say whether a real film grows. No barrier in a layer has been checked against a measurement. Forty cases on layers were searched again, from another seed and with twice the effort. In r²SCAN+rVV10, 76 bound states moved by 0.06 eV on average (5% of the binding), and three were lower by 0.2 to 0.9 eV. 126 reactions' tops moved by 0.15 eV (13% of their mean distance from the gas's level): 12 were lower by 0.2 to 1.3 eV, and 14 higher by 0.2 to 1.0. So the fastest rate at 250 °C moved over a hundredfold on 17 of 75 faces. Both searches share their potentials and their rules for sites, and can miss the same path. These are calculated steps on ideal slabs, and no forecast of whether or where a film grows, even where the methods agree. A rule that we built on such steps called 22 of 50 published cases of selective deposition rightly (44%), where always saying “no selectivity” gets 25."], "members": [{"member": "amorphous Al₂O₃ with 7.2 OH per nm²", "r²SCAN+rVV10": -0.82, "rev-vdW-DF2": -0.67, "optB88-vdW": -1.04, "HSE06-D3(BJ)": -0.92, "ωB97M-V": -0.9}, {"member": "amorphous Si₃N₄ with 4.3 NH₂ and 4.3 NH per nm²", "r²SCAN+rVV10": -0.53, "rev-vdW-DF2": -0.44, "optB88-vdW": -0.67, "HSE06-D3(BJ)": -0.58, "ωB97M-V": -0.57}, {"member": "bare Mo(110)", "r²SCAN+rVV10": -0.8, "rev-vdW-DF2": -0.65, "optB88-vdW": -0.88}, {"member": "bare TiN(100)", "r²SCAN+rVV10": -1.31, "rev-vdW-DF2": -1.0, "optB88-vdW": -1.34}, {"member": "bare W(110)", "r²SCAN+rVV10": -5.52, "rev-vdW-DF2": -4.89, "optB88-vdW": -4.59}], "agreement": {"margin": 0.1, "all methods": {"on_each_member's_sign": {"agree": 5, "disagree": 0}, "on_each_pair's_order": {"agree": 9, "disagree": 0, "too_close_to_tell": 1}}, "rev-vdW-DF2 against r²SCAN+rVV10": {"on_each_member's_sign": {"agree": 5, "disagree": 0}, "on_each_pair's_order": {"agree": 9, "disagree": 0, "too_close_to_tell": 1}, "mean_difference": 0.266, "mean_absolute_difference_as_percent_of_the_mean_size": 14.8, "mean_absolute_difference_in_changes_between_members_as_percent_of_their_mean_size": 11.8}, "optB88-vdW against r²SCAN+rVV10": {"on_each_member's_sign": {"agree": 5, "disagree": 0}, "on_each_pair's_order": {"agree": 9, "disagree": 0, "too_close_to_tell": 1}, "mean_difference": 0.092, "mean_absolute_difference_as_percent_of_the_mean_size": 15.6, "mean_absolute_difference_in_changes_between_members_as_percent_of_their_mean_size": 23.0}, "HSE06-D3(BJ) against r²SCAN+rVV10": {"on_each_member's_sign": {"agree": 2, "disagree": 0}, "on_each_pair's_order": {"agree": 1, "disagree": 0}, "mean_difference": -0.075, "mean_absolute_difference_as_percent_of_the_mean_size": 11.1, "mean_absolute_difference_in_changes_between_members_as_percent_of_their_mean_size": 17.2}, "ωB97M-V against r²SCAN+rVV10": {"on_each_member's_sign": {"agree": 2, "disagree": 0}, "on_each_pair's_order": {"agree": 1, "disagree": 0}, "mean_difference": -0.06, "mean_absolute_difference_as_percent_of_the_mean_size": 8.9, "mean_absolute_difference_in_changes_between_members_as_percent_of_their_mean_size": 13.8}}}, {"quantity": "the energy of the fastest reaction's top on the layer with one molecule missing, from the reactants, in eV", "methods_and_checks": ["Plane-wave PAW DFT on slabs in the DFT code. Learned potentials proposed the structures, r²SCAN+rVV10 converged them, and any other method is a single point on those. Energies have no zero-point terms. Each member has the fastest of its searched reactions, by transition-state theory at 250 °C and 10 Pa, so the sort can change along the series. A product can fall back until its by-product leaves, or until a further step uses it up, which is assumed to take a second. An H atom that splits off an arriving molecule on a metal is assumed not to return. The layer is one packing in a small periodic cell, on an ideal slab, and a missing molecule repeats in every cell. A real layer has a range of gaps, and boundaries and dirt, and can spread aside to make room. A co-reactant can also change it, as by hydrolysing a silane's remaining ligands. So these numbers don't say whether a real film grows. No barrier in a layer has been checked against a measurement. Forty cases on layers were searched again, from another seed and with twice the effort. In r²SCAN+rVV10, 76 bound states moved by 0.06 eV on average (5% of the binding), and three were lower by 0.2 to 0.9 eV. 126 reactions' tops moved by 0.15 eV (13% of their mean distance from the gas's level): 12 were lower by 0.2 to 1.3 eV, and 14 higher by 0.2 to 1.0. So the fastest rate at 250 °C moved over a hundredfold on 17 of 75 faces. Both searches share their potentials and their rules for sites, and can miss the same path. These are calculated steps on ideal slabs, and no forecast of whether or where a film grows, even where the methods agree. A rule that we built on such steps called 22 of 50 published cases of selective deposition rightly (44%), where always saying “no selectivity” gets 25."], "members": [{"member": "amorphous Al₂O₃ with 7.2 OH per nm²", "note": "Mo(CO)₆ → Mo(CO)₅* + CO.", "r²SCAN+rVV10": 0.67, "rev-vdW-DF2": 0.85, "optB88-vdW": 0.5, "HSE06-D3(BJ)": 0.62, "ωB97M-V": 0.59}, {"member": "amorphous Si₃N₄ with 4.3 NH₂ and 4.3 NH per nm²", "note": "Mo(CO)₆ → Mo(CO)₅* + CO.", "r²SCAN+rVV10": 1.35, "rev-vdW-DF2": 1.58, "optB88-vdW": 1.21, "HSE06-D3(BJ)": 1.33, "ωB97M-V": 1.16}, {"member": "bare Mo(110)", "note": "Mo(CO)₆ → Mo(CO)₅* + CO*, where the product has changes beyond this equation (1 more CO parted from the Mo). Its top is a constrained structure, and no saddle. Somewhere on its path inhibitors have moved across the face, with no barrier calculated for that. Somewhere on its path other bonds changed too, or an inhibitor was pushed up.", "rev-vdW-DF2": -0.31, "optB88-vdW": -0.52}, {"member": "bare TiN(100)", "note": "Mo(CO)₆ → Mo(CO)₅* + CO*.", "rev-vdW-DF2": -0.11, "optB88-vdW": -0.45}, {"member": "bare W(110)", "note": "Mo(CO)₆ → Mo(CO)₅* + CO*. Its top is a constrained structure, and no saddle.", "r²SCAN+rVV10": -6.01, "rev-vdW-DF2": -5.29, "optB88-vdW": -4.99}]}]}